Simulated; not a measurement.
{"formula": "Ca2AsN3", "space_group": "Cmce", "property": "effective masses", "method": {"name": "r²SCAN without spin–orbit coupling or phonons, as the bare bands' conductivity masses, averaged over each edge's carriers at 300 K", "program": "The DFT code and BoltzTraP2 26.3.1", "known_error": "In our tests against HSE06 with spin–orbit coupling, r²SCAN's mean masses were 8% off for the electrons of 12 semiconductors and 13% off for the holes of nine, which were mostly too light."}, "notes": ["A carrier's mass is the harmonic mean over directions.", "The distance to the next band is the least at one k-point, among the states within 0.1 eV of the edge.", "Values are capped at 50 mₑ. A heavier mass is only rough, and the interpolation's noise can make it far too light.", "Coordinates of k are in the reciprocal axes of the conventional cell.", "The remaining notes are on the crystal's structure and ground state.", "The gap in r²SCAN is typically 20 to 30% too narrow, by our tests."], "structure": {"cell": {"a": 5.425, "b": 10.649, "c": 11.412}, "sites": [["Ca", "8f", 0, 0.0419, 0.1443], ["Ca", "8f", 0, 0.1355, 0.5738], ["As", "8f", 0, 0.2464, 0.3387], ["N", "8e", 0.25, 0.3092, 0.25], ["N", "8f", 0, 0.0815, 0.3582], ["N", "8f", 0, 0.1558, 0.9646]], "relaxed_in": "r²SCAN", "starting_structure": "a guess, made by putting other elements into another crystal's structure, and relaxing or resizing it with learned potentials"}, "values": {"electron_mass_mₑ": 0.8, "electron_masses_by_direction_mₑ": {"along b": 0.56, "along c": 0.92, "along a": 1.1}, "electron_density_of_states_mass_mₑ": 0.88, "effective_density_of_conduction_states_at_300_K_per_cm3": 2.1e+19, "conduction_bottom_at": "zone-boundary point k = (0, 1, 0)", "distance_to_the_next_conduction_band_eV": 0.06, "hole_mass_mₑ": 0.93, "hole_masses_by_direction_mₑ": {"along a": 0.53, "along c": 0.75, "along b": "over 50"}, "hole_density_of_states_mass_mₑ": 2.4, "effective_density_of_valence_states_at_300_K_per_cm3": 9.4e+19, "valence_top_at": "near k = (0, 0.64, 0)", "distance_to_the_next_valence_band_eV": 0.21}, "ground_state": {"method": "r²SCAN", "program": "dft", "energy_above_hull_meV_per_atom": 0, "magnetic_order": "none"}, "notes_on_the_results": {"notes": ["The valence band comes within 0.02 eV of its top at the zone-boundary point k = (0, 1, 0) too.", "Holes, whose edge lies at a point near k = (0, 0.64, 0): 0.53 mₑ along a, 0.75 along c and 60 along b, with a harmonic mean of 0.93. Their band comes within 0.02 eV of that edge at the zone-boundary point k = (0, 1, 0), where the gap counts as direct. Their density-of-states mass, with all bands and valleys, is 2.41 mₑ. At the edge's own wavevector, the next band lies 0.42 eV lower. Among the states within 0.1 eV of the edge, that vertical distance falls to about 0.21 eV."]}, "run_times": {"this_property": ["r²SCAN single point with band energies, 6 runs (24 atoms, 30 k-points): from 11 s (bands at 36 k-points) to 31 s (bands at 320 k-points) on 16 vCPUs (AMD EPYC), summing to 2.2 min.", "r²SCAN single point with band energies (24 atoms, 30 k-points, bands at 1 k-point): 14 s on 4 vCPUs (AMD EPYC).", "BoltzTraP2, band interpolation and Boltzmann transport (24 atoms, 7 bands, 439 irreducible k-points): 16 s on 4 vCPUs (AMD EPYC).", "Together these used 37 vCPU-minutes."]}}